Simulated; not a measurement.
{"material": "P-4m2 AlInP₂(001) [zincblende (100)] on Fm-3m CaTe(100)", "family": "junctions of semiconductors and insulators", "design": {"substrate": "CaTe", "film": "AlInP2", "fit": 1}, "method": "One abrupt interface between two stoichiometric slabs in vacuum, at 0 K, with the film strained to the substrate. Indices are on the axes of each space group's standard setting. Each crystal was relaxed beforehand in r²SCAN+rVV10 in VASP. The learned potential PET-MAD ranked its faces and endings, and with D3 chose the arrangement, and but for magnetic metals and some other magnets set the film's thinning and inner displacements and each slab's far face, which DFT holds as they are. r²SCAN+rVV10 in our DFT code (PAW, 480 eV, dipole correction) relaxed up to 6 Å on each side of the interface, and the same atoms of each slab alone, for up to three pairs of endings. The values are those of the pair with the highest work of separation less the cost of its two cuts, which is the potential's less what the bare slabs gain in DFT. Band edges are those of the unstrained bulk crystals in HSE06, plus any spin–orbit shift from r²SCAN in VASP, lined up by the atoms' potentials in each slab's middle, and followed to the interface along any field there.", "check_against_measurements": {"summary": "The valence offsets were compared with published measurements on 103 pairs, whatever face was measured, and the conduction offsets on 40, many of them derived from measured gaps. They were 0.91 and 0.93 eV off (root mean square). Half of the valence offsets were within 0.38 eV, but 19 missed by over 1 eV, and the worst by 3.9 eV. Sorted afterwards, those with a face that is said to be made neutral by a partly filled plane, or with a warning of a field, did no better than predicting no change, and those with a gap of over 6 eV were about 1.2 eV off. The work and the dipole are unchecked. About a fifth of the library was added after this comparison: most of its magnets, ordered alloys and semimetals, every crystal of over 24 atoms, and those with Pr, Nd or a noble gas.", "properties": {"valence offset": {"bar": "missed, with a mean error in a change of 0.92 eV, against a bar of 0.35 and 1.76 for predicting no change", "least_change_taken_as_resolved": "0.95 eV"}, "conduction offset": {"bar": "missed, with a mean error in a change of 0.70 eV, against a bar of 0.35 and 1.42 for predicting no change", "least_change_taken_as_resolved": "0.95 eV"}}}, "warnings": ["Under this face, AlInP₂'s ordered cell has planes with unlike shares of In and Al, where a random alloy's are alike. So its bare levels and the values belong to this ordering and ending, and needn't be the alloy's.", "AlInP₂ is a small ordered cell, which stands for a crystal whose mixed atoms are usually disordered. Its gap and band edges may differ from a random one's by a few tenths of an eV.", "Nothing tests how far the two crystals would react in time, or whether this interface could be grown. Other faces, endings or oxygen contents can give very different values."], "caution": "Some of these results are doubtful; see the notes after them.", "substrate": {"formula": "CaTe", "space_group": "Fm-3m", "lattice_lengths_A": [6.36, 6.36, 6.36], "face": "(100)", "cells_in_the_ending": 1, "outer_planes_before_relaxing": "CaTe, CaTe at 3.2 Å", "on_the_relaxed_bare_face": "each element's outermost atom lies at a depth of 0.0 Å for Te and 0.2 Å for Ca", "hse06_gap_eV": 2.02, "r2scan_rvv10_gap_without_spin_orbit_coupling_eV": 1.9, "spin_orbit_coupling_included": true, "bare_ionisation_energy_eV": 4.66, "bare_electron_affinity_eV": 2.64}, "film": {"formula": "AlInP2", "space_group": "P-4m2", "lattice_lengths_A": [4.0, 4.0, 5.688], "face": "(001)", "cells_in_the_ending": 2, "outer_planes_before_relaxing": "In, P₂ at 1.5 Å, Al₂ at 2.8 Å", "on_the_relaxed_bare_face": "each element's outermost atom lies at a depth of 0.0 Å for In, 0.3 Å for P and 1.7 Å for Al", "note": "The lattice lengths are the unstrained crystal's, and the bare levels the strained film's.", "hse06_gap_eV": 2.19, "r2scan_rvv10_gap_without_spin_orbit_coupling_eV": 1.84, "spin_orbit_coupling_included": true, "bare_ionisation_energy_eV": 5.28, "bare_electron_affinity_eV": 3.09}, "fit": "10 cells of AlInP₂(001) on 8 of CaTe(100), with [1-30] along [001], in 161.8 Å² and 256 atoms; the film is strained by +0.6% and +0.6% in the plane and −0.6% along its normal", "values": {"valence_offset_eV": -0.03, "conduction_offset_eV": 0.13, "work_of_separation_J_per_m2": 0.5, "shortest_distance_across_A": 2.87, "interface_dipole_eV": 0.59, "alignment": "between types I and II, as the two valence edges are nearly level"}, "standard_errors": {}, "definitions": {"valence_offset_eV": "The film's valence edge less the substrate's.", "conduction_offset_eV": "The film's conduction edge less the substrate's.", "work_of_separation_J_per_m2": "The energy to part the interface into two relaxed slabs, with the film still strained.", "shortest_distance_across_A": "The shortest distance between an atom of the substrate and one of the film.", "interface_dipole_eV": "How far joining raises the film's levels against the substrate's, from where a common vacuum level puts them."}, "search": ["the learned potential PET-MAD, with D3's dispersion, relaxed 32 placings, and has a work of separation of 0.48 J/m² for this one", "CaTe ends, before relaxing and in one cell of its face, in CaTe, CaTe at 3.2 Å", "AlInP₂(001) is made neutral by a partly filled outer plane, and ends, before relaxing and in 2 cells of its face, in In, P₂ at 1.5 Å, Al₂ at 2.8 Å", "AlInP₂'s indices are on its ordered cell's axes, and its (001) is the (100) face of its parent zincblende"], "other_endings": [], "bonding": "shortest distance across 2.87 Å (In–Te, the film's atom first); contacts within 1.17 times their covalent radii and 0.7 Å of both atoms' shortest: In–Te 3.7 per nm² at 2.87–3.12 Å, P–Ca 4.3 per nm² at 3.00–3.30 Å, In–Ca 3.7 per nm² at 3.40–3.57 Å", "structure": {"cell_A": [[8.994, 8.994, 0.0], [-8.994, 8.994, 0.0], [0.0, 0.0, 53.76]], "symbols": "Ca Te Ca Te Ca Te Ca Te Ca Te Ca Te Ca Te Ca Te Ca Te Ca Te Ca Te Ca Te Ca Te Ca Te Ca Te Ca Te Ca Te Ca Te Ca Te Ca Te Ca Te Ca Te Ca Te Ca Te Ca Te Ca Te Ca Te Ca Te Ca Te Ca Te Ca Te Ca Te Ca Te Ca Te Ca Te Ca Te Ca Te Ca Te Ca Te Ca Te Ca Te Ca Te Ca Te Ca Te Ca Te Ca Te Ca Te Ca Te In P P Al Al P P In In P P Al Al P P In In P P Al Al P P In In P P Al Al P P In In P P Al Al P P In In P P Al Al P P In In P P Al Al P P In In P P Al Al P P In In P P Al Al P P In In P P Al Al P P In In P P Al Al P P In In P P Al Al P P In In P P Al Al P P In In P P Al Al P P In In P P Al Al P P In In P P Al Al P P In In P P Al Al P P In In P P Al Al P P In In P P Al Al P P In In P P Al Al P P In", "substrate_atoms": 96, "positions_from_the_learned_potential_A": [[-2.24, 6.74, 7.43], [-4.49, 4.5, 7.26], [-4.49, 4.5, 10.47], [-2.25, 6.75, 10.52], [-2.25, 6.75, 13.68], [-4.5, 4.5, 13.68], [-4.5, 4.5, 16.86], [-2.25, 6.75, 16.86], [-2.2, 6.7, 20.0], [-4.51, 4.53, 20.11], [-4.67, 4.78, 24.12], [-2.09, 6.68, 23.18], [-2.24, 11.24, 7.43], [-4.49, 8.99, 7.26], [-4.49, 9.0, 10.47], [-2.25, 11.24, 10.52], [-2.25, 11.24, 13.68], [-4.5, 8.99, 13.68], [-4.5, 8.99, 16.86], [-2.25, 11.24, 16.86], [-2.2, 11.2, 19.96], [-4.46, 9.0, 20.05], [-4.31, 9.11, 23.25], [-2.13, 11.25, 23.02], [-6.74, 11.24, 7.43], [-8.99, 8.99, 7.26], [-8.99, 9.0, 10.47], [-6.74, 11.24, 10.52], [2.25, 2.25, 13.68], [0.0, 0.0, 13.68], [0.0, 0.0, 16.86], [2.25, 2.25, 16.86], [2.18, 2.2, 20.04], [8.94, 9.0, 20.05], [8.77, 8.89, 23.25], [-6.83, 11.08, 23.26], [2.25, 6.74, 7.43], [0.0, 4.5, 7.26], [0.01, 4.5, 10.47], [2.25, 6.75, 10.52], [2.25, 6.75, 13.68], [0.0, 4.5, 13.68], [0.0, 4.5, 16.86], [2.25, 6.75, 16.86], [2.24, 6.69, 20.05], [0.0, 4.47, 20.11], [0.13, 4.24, 24.11], [2.38, 6.6, 23.36], [2.25, 11.24, 7.43], [0.0, 8.99, 7.26], [0.01, 9.0, 10.47], [2.25, 11.24, 10.52], [2.25, 11.24, 13.68], [0.0, 8.99, 13.68], [0.0, 8.99, 16.86], [2.25, 11.24, 16.86], [2.25, 11.31, 20.05], [0.06, 8.97, 20.09], [0.11, 8.97, 23.34], [2.09, 11.41, 23.36], [-6.74, 6.74, 7.43], [0.0, 13.49, 7.26], [0.01, 13.49, 10.47], [-6.74, 6.75, 10.52], [-6.75, 6.75, 13.68], [0.0, 13.49, 13.68], [0.0, 13.49, 16.86], [-6.75, 6.75, 16.86], [-6.69, 6.8, 20.04], [0.01, 13.55, 19.93], [-0.12, 13.69, 22.92], [-6.7, 6.93, 23.26], [-2.24, 15.74, 7.43], [-4.49, 13.49, 7.26], [-4.49, 13.49, 10.47], [-2.25, 15.74, 10.52], [6.75, 6.75, 13.68], [4.5, 4.5, 13.68], [4.5, 4.5, 16.86], [6.75, 6.75, 16.86], [6.68, 6.79, 19.96], [-4.53, 13.43, 19.93], [-4.4, 13.31, 22.93], [6.61, 6.74, 23.02], [-2.24, 2.25, 7.43], [4.5, 8.99, 7.26], [4.5, 9.0, 10.47], [-2.25, 2.25, 10.52], [-2.25, 2.25, 13.68], [4.5, 8.99, 13.68], [4.5, 8.99, 16.86], [-2.25, 2.25, 16.86], [6.69, 11.29, 20.0], [4.42, 9.03, 20.09], [4.36, 9.02, 23.33], [6.55, 11.32, 23.18], [0.4, 3.63, 46.5], [-6.04, 7.53, 46.21], [1.46, 1.52, 46.21], [-0.49, 0.93, 44.86], [1.31, 15.32, 44.86], [0.4, 17.11, 43.54], [-4.97, 9.93, 43.55], [0.41, 3.63, 42.01], [-6.78, 9.02, 42.01], [-5.88, 7.22, 40.47], [1.31, 1.83, 40.47], [-0.49, 0.93, 39.18], [1.31, 15.32, 39.18], [0.41, 17.12, 37.9], [-4.99, 9.92, 37.9], [0.41, 3.63, 36.35], [-6.78, 9.02, 36.35], [-5.88, 7.22, 34.81], [1.31, 1.83, 34.81], [-0.49, 0.93, 33.53], [1.31, 15.32, 33.53], [0.41, 17.12, 32.24], [-4.99, 9.92, 32.24], [0.43, 3.62, 30.67], [-6.78, 9.02, 30.74], [-5.97, 7.25, 29.16], [1.41, 1.81, 29.16], [-0.4, 0.95, 27.89], [1.27, 15.37, 27.77], [0.09, 17.1, 26.41], [-4.65, 9.95, 26.41], [-6.77, 9.03, 25.65], [-3.19, 10.82, 46.5], [-0.64, 5.73, 46.21], [-2.14, 8.72, 46.21], [-4.09, 8.12, 44.86], [-2.29, 4.52, 44.86], [-3.2, 6.32, 43.54], [0.43, 8.13, 43.55], [-3.19, 10.82, 42.01], [-1.39, 7.22, 42.01], [-0.49, 5.43, 40.47], [-2.29, 9.02, 40.47], [-4.09, 8.12, 39.18], [-2.29, 4.53, 39.18], [-3.19, 6.32, 37.9], [0.41, 8.12, 37.9], [-3.19, 10.82, 36.35], [-1.39, 7.22, 36.35], [-0.49, 5.43, 34.81], [-2.29, 9.02, 34.81], [-4.09, 8.12, 33.53], [-2.29, 4.53, 33.53], [-3.19, 6.32, 32.24], [0.41, 8.12, 32.24], [-3.2, 10.84, 30.68], [-1.41, 7.26, 30.75], [-0.5, 5.5, 29.22], [-2.33, 8.99, 29.18], [-4.17, 8.11, 27.9], [-2.29, 4.53, 28.0], [-3.58, 6.09, 26.7], [0.55, 8.29, 26.45], [-1.58, 7.21, 25.96], [-1.4, 16.22, 46.5], [1.16, 11.13, 46.21], [-0.34, 14.11, 46.21], [-2.29, 13.52, 44.86], [-0.49, 9.92, 44.86], [-1.4, 11.71, 43.54], [2.23, 13.53, 43.55], [-1.39, 16.22, 42.01], [0.41, 12.62, 42.01], [1.31, 10.82, 40.47], [-0.49, 14.42, 40.47], [-2.29, 13.52, 39.18], [-0.49, 9.92, 39.18], [-1.39, 11.72, 37.9], [2.21, 13.52, 37.9], [-1.39, 16.22, 36.35], [0.41, 12.62, 36.35], [1.31, 10.82, 34.81], [-0.49, 14.42, 34.81], [-2.29, 13.52, 33.53], [-0.49, 9.92, 33.53], [-1.39, 11.72, 32.24], [2.21, 13.52, 32.24], [-1.37, 16.21, 30.68], [0.42, 12.63, 30.68], [1.33, 10.82, 29.14], [-0.47, 14.42, 29.11], [-2.28, 13.53, 27.83], [-0.54, 9.92, 27.91], [-1.6, 11.58, 26.57], [2.54, 13.65, 26.56], [0.67, 12.22, 25.97], [-4.99, 5.43, 46.5], [6.55, 9.33, 46.21], [5.06, 12.32, 46.21], [3.11, 11.72, 44.86], [4.91, 8.12, 44.86], [4.0, 9.91, 43.54], [-1.37, 2.73, 43.55], [-4.99, 5.43, 42.01], [5.81, 10.82, 42.01], [6.71, 9.02, 40.47], [4.91, 12.62, 40.47], [3.11, 11.72, 39.18], [4.91, 8.12, 39.18], [4.01, 9.92, 37.9], [-1.39, 2.73, 37.9], [-4.99, 5.43, 36.35], [5.81, 10.82, 36.35], [6.71, 9.02, 34.81], [4.91, 12.62, 34.81], [3.11, 11.72, 33.53], [4.91, 8.12, 33.53], [4.01, 9.92, 32.24], [-1.39, 2.73, 32.24], [-5.0, 5.44, 30.67], [5.83, 10.79, 30.75], [6.76, 9.06, 29.18], [4.92, 12.55, 29.22], [3.18, 11.68, 27.86], [4.96, 8.13, 27.91], [3.88, 9.76, 26.46], [-0.99, 2.98, 26.7], [6.02, 10.82, 25.96], [2.2, 9.02, 46.5], [-4.24, 12.93, 46.21], [3.26, 6.92, 46.21], [1.31, 6.32, 44.86], [-5.89, 11.72, 44.86], [2.2, 4.52, 43.54], [5.82, 6.33, 43.55], [2.21, 9.02, 42.01], [4.01, 5.43, 42.01], [-4.09, 12.62, 40.47], [3.11, 7.22, 40.47], [1.31, 6.32, 39.18], [-5.88, 11.72, 39.18], [2.21, 4.53, 37.9], [5.81, 6.32, 37.9], [2.21, 9.02, 36.35], [4.01, 5.43, 36.35], [-4.09, 12.62, 34.81], [3.11, 7.22, 34.81], [1.31, 6.32, 33.53], [-5.88, 11.72, 33.53], [2.21, 4.53, 32.24], [5.81, 6.32, 32.24], [2.21, 9.02, 30.69], [4.0, 5.42, 30.68], [-4.09, 12.63, 29.11], [3.1, 7.23, 29.14], [1.25, 6.36, 27.86], [-5.84, 11.68, 27.77], [1.88, 4.39, 26.57], [6.02, 6.47, 26.56], [3.76, 5.81, 25.97]], "relaxed_positions_A": [[-2.24, 6.74, 7.43], [-4.49, 4.5, 7.26], [-4.49, 4.5, 10.47], [-2.25, 6.75, 10.52], [-2.25, 6.75, 13.68], [-4.5, 4.5, 13.68], [-4.5, 4.5, 16.86], [-2.25, 6.75, 16.86], [-2.21, 6.7, 19.99], [-4.51, 4.54, 20.11], [-4.68, 4.81, 24.18], [-2.09, 6.68, 23.18], [-2.24, 11.24, 7.43], [-4.49, 8.99, 7.26], [-4.49, 9.0, 10.47], [-2.25, 11.24, 10.52], [-2.25, 11.24, 13.68], [-4.5, 8.99, 13.68], [-4.5, 8.99, 16.86], [-2.25, 11.24, 16.86], [-2.2, 11.21, 19.96], [-4.46, 9.0, 20.05], [-4.3, 9.11, 23.23], [-2.14, 11.26, 23.02], [-6.74, 11.24, 7.43], [-8.99, 8.99, 7.26], [-8.99, 9.0, 10.47], [-6.74, 11.24, 10.52], [2.25, 2.25, 13.68], [0.0, 0.0, 13.68], [0.0, 0.0, 16.86], [2.25, 2.25, 16.86], [2.18, 2.2, 20.02], [8.94, 9.0, 20.05], [8.76, 8.89, 23.24], [-6.82, 11.08, 23.26], [2.25, 6.74, 7.43], [0.0, 4.5, 7.26], [0.01, 4.5, 10.47], [2.25, 6.75, 10.52], [2.25, 6.75, 13.68], [0.0, 4.5, 13.68], [0.0, 4.5, 16.86], [2.25, 6.75, 16.86], [2.24, 6.7, 20.04], [0.0, 4.47, 20.11], [0.13, 4.21, 24.18], [2.36, 6.59, 23.34], [2.25, 11.24, 7.43], [0.0, 8.99, 7.26], [0.01, 9.0, 10.47], [2.25, 11.24, 10.52], [2.25, 11.24, 13.68], [0.0, 8.99, 13.68], [0.0, 8.99, 16.86], [2.25, 11.24, 16.86], [2.25, 11.3, 20.04], [0.06, 8.97, 20.09], [0.12, 8.98, 23.32], [2.11, 11.42, 23.35], [-6.74, 6.74, 7.43], [0.0, 13.49, 7.26], [0.01, 13.49, 10.47], [-6.74, 6.75, 10.52], [-6.75, 6.75, 13.68], [0.0, 13.49, 13.68], [0.0, 13.49, 16.86], [-6.75, 6.75, 16.86], [-6.69, 6.8, 20.03], [0.02, 13.55, 19.93], [-0.12, 13.67, 22.93], [-6.7, 6.94, 23.27], [-2.24, 15.74, 7.43], [-4.49, 13.49, 7.26], [-4.49, 13.49, 10.47], [-2.25, 15.74, 10.52], [6.75, 6.75, 13.68], [4.5, 4.5, 13.68], [4.5, 4.5, 16.86], [6.75, 6.75, 16.86], [6.68, 6.79, 19.96], [-4.53, 13.43, 19.94], [-4.4, 13.32, 22.94], [6.61, 6.74, 23.02], [-2.24, 2.25, 7.43], [4.5, 8.99, 7.26], [4.5, 9.0, 10.47], [-2.25, 2.25, 10.52], [-2.25, 2.25, 13.68], [4.5, 8.99, 13.68], [4.5, 8.99, 16.86], [-2.25, 2.25, 16.86], [6.69, 11.29, 19.99], [4.42, 9.02, 20.09], [4.35, 9.02, 23.32], [6.56, 11.32, 23.18], [0.41, 3.63, 46.52], [-6.03, 7.53, 46.23], [1.47, 1.52, 46.23], [-0.48, 0.93, 44.88], [1.31, 15.32, 44.88], [0.4, 17.11, 43.56], [-4.96, 9.93, 43.57], [0.42, 3.63, 42.03], [-6.78, 9.02, 42.03], [-5.88, 7.22, 40.49], [1.32, 1.83, 40.49], [-0.48, 0.93, 39.2], [1.32, 15.32, 39.2], [0.42, 17.12, 37.92], [-4.98, 9.92, 37.92], [0.42, 3.63, 36.38], [-6.78, 9.02, 36.38], [-5.88, 7.22, 34.83], [1.32, 1.83, 34.83], [-0.48, 0.93, 33.55], [1.32, 15.32, 33.55], [0.42, 17.12, 32.26], [-4.98, 9.92, 32.26], [0.44, 3.62, 30.7], [-6.78, 9.02, 30.75], [-5.97, 7.24, 29.18], [1.41, 1.82, 29.18], [-0.39, 0.95, 27.91], [1.27, 15.37, 27.78], [0.1, 17.11, 26.43], [-4.65, 9.93, 26.43], [-6.77, 9.02, 25.59], [-3.19, 10.82, 46.52], [-0.64, 5.74, 46.23], [-2.13, 8.72, 46.23], [-4.08, 8.12, 44.88], [-2.28, 4.52, 44.88], [-3.2, 6.32, 43.56], [0.43, 8.13, 43.57], [-3.18, 10.82, 42.03], [-1.38, 7.22, 42.03], [-0.48, 5.43, 40.49], [-2.28, 9.02, 40.49], [-4.08, 8.12, 39.2], [-2.28, 4.53, 39.2], [-3.18, 6.33, 37.92], [0.42, 8.12, 37.92], [-3.18, 10.82, 36.38], [-1.38, 7.22, 36.38], [-0.48, 5.43, 34.83], [-2.28, 9.02, 34.83], [-4.08, 8.12, 33.55], [-2.28, 4.53, 33.55], [-3.18, 6.33, 32.26], [0.42, 8.12, 32.26], [-3.2, 10.84, 30.7], [-1.4, 7.26, 30.76], [-0.49, 5.49, 29.23], [-2.33, 8.99, 29.19], [-4.17, 8.11, 27.92], [-2.28, 4.53, 28.02], [-3.55, 6.09, 26.72], [0.56, 8.31, 26.47], [-1.58, 7.26, 25.94], [-1.39, 16.22, 46.52], [1.16, 11.13, 46.23], [-0.33, 14.11, 46.23], [-2.28, 13.52, 44.88], [-0.48, 9.92, 44.88], [-1.4, 11.71, 43.56], [2.23, 13.53, 43.57], [-1.38, 16.22, 42.03], [0.42, 12.62, 42.03], [1.32, 10.82, 40.49], [-0.48, 14.42, 40.49], [-2.28, 13.52, 39.2], [-0.48, 9.92, 39.2], [-1.38, 11.72, 37.92], [2.21, 13.52, 37.92], [-1.38, 16.22, 36.38], [0.42, 12.62, 36.38], [1.32, 10.82, 34.83], [-0.48, 14.42, 34.83], [-2.28, 13.52, 33.55], [-0.48, 9.92, 33.55], [-1.38, 11.72, 32.26], [2.21, 13.52, 32.26], [-1.37, 16.21, 30.7], [0.42, 12.63, 30.69], [1.33, 10.81, 29.16], [-0.47, 14.43, 29.13], [-2.28, 13.52, 27.86], [-0.54, 9.92, 27.93], [-1.61, 11.58, 26.59], [2.51, 13.63, 26.58], [0.65, 12.2, 25.95], [-4.99, 5.43, 46.52], [6.56, 9.33, 46.23], [5.06, 12.32, 46.23], [3.11, 11.72, 44.88], [4.91, 8.12, 44.88], [4.0, 9.91, 43.56], [-1.37, 2.73, 43.57], [-4.98, 5.43, 42.03], [5.81, 10.82, 42.03], [6.71, 9.02, 40.49], [4.91, 12.62, 40.49], [3.11, 11.72, 39.2], [4.91, 8.12, 39.2], [4.01, 9.92, 37.92], [-1.38, 2.73, 37.92], [-4.98, 5.43, 36.38], [5.81, 10.82, 36.38], [6.71, 9.02, 34.83], [4.91, 12.62, 34.83], [3.11, 11.72, 33.55], [4.91, 8.12, 33.55], [4.01, 9.92, 32.26], [-1.38, 2.73, 32.26], [-5.0, 5.44, 30.7], [5.83, 10.79, 30.76], [6.76, 9.06, 29.19], [4.92, 12.56, 29.24], [3.18, 11.67, 27.87], [4.97, 8.13, 27.93], [3.87, 9.73, 26.47], [-1.02, 2.96, 26.72], [6.02, 10.77, 25.95], [2.21, 9.02, 46.52], [-4.24, 12.93, 46.23], [3.26, 6.92, 46.23], [1.32, 6.32, 44.88], [-5.88, 11.72, 44.88], [2.2, 4.52, 43.56], [5.83, 6.33, 43.57], [2.21, 9.02, 42.03], [4.01, 5.43, 42.03], [-4.08, 12.62, 40.49], [3.11, 7.22, 40.49], [1.32, 6.33, 39.2], [-5.88, 11.72, 39.2], [2.21, 4.53, 37.92], [5.81, 6.33, 37.92], [2.21, 9.02, 36.38], [4.01, 5.43, 36.38], [-4.08, 12.62, 34.83], [3.11, 7.22, 34.83], [1.32, 6.33, 33.55], [-5.88, 11.72, 33.55], [2.21, 4.53, 32.26], [5.81, 6.33, 32.26], [2.21, 9.02, 30.72], [4.01, 5.42, 30.7], [-4.09, 12.62, 29.13], [3.1, 7.23, 29.16], [1.25, 6.37, 27.87], [-5.83, 11.67, 27.79], [1.92, 4.42, 26.58], [6.04, 6.47, 26.59], [3.79, 5.84, 25.94]], "largest_force_eV_per_A": 0.031}, "notes_on_the_results": {"known_limit": "Our DFT code often warns that a k-mesh, which is shifted off Γ, lacks the crystal's symmetry. For 107 bulk crystals with that warning, the HSE06 gaps were within 0.1 eV of VASP's. Its effect on the slabs is untested. ", "warnings": ["AlInP₂'s bare levels, and so the dipole, are those of its partly filled plane, and may be far from a real surface's. So may the line-up, where the crystals hardly bond."]}, "run_times": ["structure search with the learned potential PET-MAD and D3 (256 atoms): 403 s on 16 vCPUs (Intel Xeon).", "r²SCAN+rVV10 potentials and edges of a bulk crystal in our DFT code, 2 runs (2 to 4 atoms): 4 to 5 s each on 16 vCPUs (AMD EPYC).", "HSE06 band edges of a bulk crystal in our DFT code, 2 runs (2 to 4 atoms): 4 to 7 s each on 16 vCPUs (AMD EPYC).", "r²SCAN+rVV10 relaxation of a slab in our DFT code, 3 runs (96 to 256 atoms): 100 to 915 s each on 16 vCPUs (AMD EPYC).", "r²SCAN+rVV10 single point of a slab in our DFT code, 3 runs (96 to 256 atoms): 75 to 525 s each on 16 vCPUs (AMD EPYC)."]}